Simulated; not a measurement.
{"property": "wetting of a surface by a metal: the energies of its first pseudomorphic layers", "metal": "Pd", "substrate": "Ir(100)", "series": ["Whole layers on Ir(100), by the metal", "Whole layers of Pd, by the substrate"], "slab": "The slab was cut from the bulk crystal, and its lowest 2 atoms are held. Its cell has 9 atoms.", "method": "Plane-wave PAW DFT, with a dipole correction, a 18×18 k-mesh shifted off Γ and 0.15 eV of Gaussian smearing, from which the energies are extrapolated to none. r²SCAN+rVV10 (cutoff 570 eV) chose the structures. PBEsol (420 eV), rev-vdW-DF2 (420 eV) and RPBE (420 eV) relaxed those again wherever they give a value, with no wider search. Each of these has its own lattice constant. In the DFT code each final energy had a search for lower electronic states with collinear spins, which doesn't try every magnetic order. There is no spin–orbit, zero-point or thermal term, and no vibrations were calculated. The free atom is in each method's lowest state, which needn't be the real atom's.", "search": "Each layer has one atom in the face's smallest cell. It was relaxed from each deep hollow of the best stack so far. Each method then relaxed the best again from a shifted start with no symmetry, while the other places may be saddles. The buried layer began as the first, with its atom and the substrate's top one swapped. The face's smallest cell allows nothing with a longer period, such as a slightly denser or looser layer, a dislocation, a ripple, or an alloy or antiferromagnetic order within a layer, any of which could lie lower. The clean face is unreconstructed too, which favours wetting where the real one reconstructs.", "definitions": "A layer's energy is the best stack's with it less the best without it, for each atom, over the unstrained bulk metal. If the first is negative, a whole layer is lower than large islands on this bare surface, so the metal wets it in equilibrium. If it's positive, this pseudomorphic layer alone doesn't wet.", "known_errors": "This method missed our own mark against measurements. In r²SCAN+rVV10 the first layer's sign gave the observed growth in 29 of 35 pairs, and wrongly said 'wets' in 1 and 'does not wet' in 5, while guessing that metals alone are wetted gets 29. Most of the latter misses are cobalt's. Real growth needn't be in equilibrium, and no nitride or carbide was among those pairs. On twelve of their own faces, metals' layers, which should be zero, were within 0.04 eV of it (about 1% of their cohesive energies). The smallest cell can hold a layer that isn't stable. Growing a stack layer by layer can miss a lower one. ", "doubts": ["Bulk Pd is magnetic in r²SCAN+rVV10 and RPBE, which the real metal isn't."], "layers'_energies_over_the_bulk_metal_eV": {"layer 1": {"r²SCAN+rVV10": -0.55, "PBEsol": -0.56, "rev-vdW-DF2": -0.54, "RPBE": -0.53}, "layer 2": {"r²SCAN+rVV10": -0.03, "PBEsol": -0.02, "rev-vdW-DF2": -0.03, "RPBE": -0.02}, "layer 3": {"r²SCAN+rVV10": 0.06, "PBEsol": 0.06, "rev-vdW-DF2": 0.05, "RPBE": 0.05}}, "agreement_on_the_sign": {"layer 1": "all 4 methods agree", "layer 2": "too close to tell, as a value is within 0.04 eV of zero", "layer 3": "all 4 methods agree"}, "first_layer's_change_of_the_surface_energy_J_per_m2": {"r²SCAN+rVV10": -1.21, "PBEsol": -1.23, "rev-vdW-DF2": -1.16, "RPBE": -1.12}, "first_layer's_binding_against_free_atoms_eV": {"r²SCAN+rVV10": 4.99, "PBEsol": 5.01, "rev-vdW-DF2": 4.56, "RPBE": 3.62}, "first_layer_buried_under_the_substrate's_top_layer_over_lying_on_it_eV": {"r²SCAN+rVV10": 1.03, "PBEsol": 0.99, "rev-vdW-DF2": 0.95, "RPBE": 0.98}, "free_atom's_unpaired_electrons": {"r²SCAN+rVV10": 0.0, "PBEsol": 0.0, "rev-vdW-DF2": 0.0, "RPBE": 0.0}, "bulk_metal_cohesive_energy_eV": {"r²SCAN+rVV10": 4.44, "PBEsol": 4.44, "rev-vdW-DF2": 4.02, "RPBE": 3.09}, "in_r²SCAN+rVV10": {"surface_cell_ang": [[2.711, 0.0], [0.0, 2.711]], "bulk_metal": "fcc, with a = 3.890 Å", "principal_strains_of_the_layers_percent": {"against its own fcc (100)": [-1.5, -1.5]}, "clean_slab": {"work_function_eV": 5.73}, "with 1 layer": {"neighbours_beneath_from_the_first_layer_up": ["4 Ir at 2.72 Å, and straight above Ir at a depth of 3.78 Å"], "bader_charges_from_the_first_layer_up_e": [-0.04], "Hirshfeld_moments_from_the_first_layer_up_muB": [0.0], "top_layer's_d_band_centre_within_-10_to_8_eV_of_the_Fermi_level_eV": -2.33, "work_function_eV": 4.96, "atoms_ang": ["Ir 0.000 0.000 2.000", "Ir 1.356 1.356 3.917", "Ir 0.000 0.000 5.828", "Ir 1.356 1.356 7.759", "Ir 0.000 0.000 9.671", "Ir 1.356 1.356 11.581", "Ir 0.000 0.000 13.502", "Ir 1.356 1.356 15.440", "Ir 0.000 0.000 17.299", "Pd 1.356 1.356 19.222"]}, "with 2 layers": {"neighbours_beneath_from_the_first_layer_up": ["4 Ir at 2.73 Å, and straight above Ir at a depth of 3.81 Å", "4 Pd at 2.76 Å, and straight above Ir at a depth of 3.93 Å"], "bader_charges_from_the_first_layer_up_e": [0.04, -0.06], "Hirshfeld_moments_from_the_first_layer_up_muB": [0.0, 0.0], "top_layer's_d_band_centre_within_-10_to_8_eV_of_the_Fermi_level_eV": -1.82, "work_function_eV": 5.14, "atoms_ang": ["Ir 0.000 0.000 2.000", "Ir 1.356 1.356 3.917", "Ir 0.000 0.000 5.828", "Ir 1.355 1.355 7.760", "Ir 0.000 0.000 9.671", "Ir 1.355 1.355 11.582", "Ir 0.000 0.000 13.502", "Ir 1.355 1.355 15.436", "Ir 0.000 0.000 17.300", "Pd 1.355 1.355 19.244", "Pd 2.710 2.710 21.228"]}, "with 3 layers": {"neighbours_beneath_from_the_first_layer_up": ["4 Ir at 2.73 Å, and straight above Ir at a depth of 3.81 Å", "4 Pd at 2.77 Å, and straight above Ir at a depth of 3.95 Å", "4 Pd at 2.76 Å, and straight above Pd at a depth of 3.99 Å"], "bader_charges_from_the_first_layer_up_e": [0.01, 0.0, -0.04], "Hirshfeld_moments_from_the_first_layer_up_muB": [0.0, 0.0, 0.0], "top_layer's_d_band_centre_within_-10_to_8_eV_of_the_Fermi_level_eV": -1.73, "work_function_eV": 5.2, "atoms_ang": ["Ir 0.000 0.000 2.000", "Ir 1.356 1.356 3.917", "Ir 0.000 0.000 5.828", "Ir 1.356 1.356 7.758", "Ir 0.000 0.000 9.669", "Ir 1.356 1.356 11.581", "Ir 0.000 0.000 13.500", "Ir 1.356 1.356 15.432", "Ir 0.000 0.000 17.294", "Pd 1.355 1.355 19.244", "Pd 2.711 2.711 21.248", "Pd 4.066 4.066 23.233"]}, "with the buried layer": {"top_atoms_ang": ["Ir 0.000 0.000 13.513", "Ir 1.356 1.356 15.380", "Pd 0.000 0.000 17.363", "Ir 1.356 1.356 19.271"]}}, "run_times": ["r²SCAN+rVV10 relaxation of a bulk metal in the DFT code, 2 runs (1 atoms): 12 s each on 8 vCPUs (AMD EPYC).", "r²SCAN+rVV10 relaxation of a clean slab (9 atoms): 123 s on 16 vCPUs (AMD EPYC).", "r²SCAN+rVV10 relaxation of whole layers, with the search for lower states, in the DFT code, 4 runs (10 to 12 atoms): 129 to 287 s each on 8 vCPUs (AMD EPYC).", "r²SCAN+rVV10 relaxation of whole layers from a shifted start, with no symmetry, in the DFT code, 8 runs (10 to 12 atoms): 83 to 111 s each on 8 vCPUs (AMD EPYC).", "PBEsol relaxation of a bulk metal in the DFT code, 2 runs (1 atoms): 7 to 8 s each on 8 vCPUs (AMD EPYC).", "PBEsol relaxation of a clean slab (9 atoms): 9 s on 16 vCPUs (AMD EPYC).", "PBEsol relaxation of whole layers, with the search for lower states, in the DFT code, 4 runs (10 to 12 atoms): 88 to 96 s each on 8 vCPUs (AMD EPYC).", "PBEsol relaxation of whole layers from a shifted start, with no symmetry, in the DFT code, 4 runs (10 to 12 atoms): 47 to 79 s each on 8 vCPUs (AMD EPYC).", "rev-vdW-DF2 relaxation of a bulk metal in the DFT code, 2 runs (1 atoms): 7 to 9 s each on 8 vCPUs (AMD EPYC).", "rev-vdW-DF2 relaxation of a clean slab (9 atoms): 11 s on 16 vCPUs (AMD EPYC).", "rev-vdW-DF2 relaxation of whole layers, with the search for lower states, in the DFT code, 4 runs (10 to 12 atoms): 49 to 108 s each on 8 vCPUs (AMD EPYC).", "rev-vdW-DF2 relaxation of whole layers from a shifted start, with no symmetry, in the DFT code, 4 runs (10 to 12 atoms): 58 to 62 s each on 8 vCPUs (AMD EPYC).", "RPBE relaxation of a bulk metal in the DFT code, 2 runs (1 atoms): 9 to 12 s each on 8 vCPUs (AMD EPYC).", "RPBE relaxation of a clean slab (9 atoms): 9 s on 16 vCPUs (AMD EPYC).", "RPBE relaxation of whole layers, with the search for lower states, in the DFT code, 4 runs (10 to 12 atoms): 83 to 138 s each on 8 vCPUs (AMD EPYC).", "RPBE relaxation of whole layers from a shifted start, with no symmetry, in the DFT code, 4 runs (10 to 12 atoms): 47 to 72 s each on 8 vCPUs (AMD EPYC).", "r²SCAN+rVV10 single point of a clean slab, with the search for lower states, in the DFT code (9 atoms): 98 s on 16 vCPUs (AMD EPYC).", "r²SCAN+rVV10 states of a free atom in the DFT code (1 atoms): 141 s on 8 vCPUs (AMD EPYC).", "PBEsol single point of a clean slab, with the search for lower states, in the DFT code (9 atoms): 37 s on 16 vCPUs (AMD EPYC).", "PBEsol states of a free atom in the DFT code (1 atoms): 14 s on 8 vCPUs (AMD EPYC).", "rev-vdW-DF2 single point of a clean slab, with the search for lower states, in the DFT code (9 atoms): 44 s on 16 vCPUs (AMD EPYC).", "rev-vdW-DF2 states of a free atom in the DFT code (1 atoms): 28 s on 8 vCPUs (AMD EPYC).", "RPBE single point of a clean slab, with the search for lower states, in the DFT code (9 atoms): 42 s on 16 vCPUs (AMD EPYC).", "RPBE states of a free atom in the DFT code (1 atoms): 18 s on 8 vCPUs (AMD EPYC)."]}